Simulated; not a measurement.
{"formula": "Ti4Ir7Sn6", "space_group": "Im-3m", "property": "magnetic ground state among collinear orders", "method": {"name": "r²SCAN", "program": "dft", "known_error": "On metals with no moment on V to Ni or in an f shell in our tests, it told rightly whether a magnet has a net moment or is an antiferromagnet in 4 of 7, gave moments to 7 of 18 that have no magnetic order, and made weak magnets' moments several times too large. Its competing phases and elements may have used any of our builds. Put on one zero, their energies agreed within 0.13 meV per atom in nine of ten, but about one magnetic run in fifty ended in another state."}, "notes": ["The moments are spins alone, and a site's is that within a sphere whose radius is about 0.4 of its atom's shortest bond.", "A label such as Ir1 counts that element's sites, in the structure's order.", "The values with spin–orbit coupling rest on a further run, with no atom moved and the spins started along c. All the others leave it out.", "The polarisation is averaged over about 0.1 eV."], "caution": "Some of these results are doubtful; see the notes after them.", "structure": {"cell": {"a": 8.426}, "sites": [["Ti", "8c", 0.25, 0.25, 0.25], ["Ir", "2a", 0, 0, 0], ["Ir", "12d", 0.25, 0, 0.5], ["Sn", "12e", 0.3082, 0, 0]], "relaxed_in": "r²SCAN", "starting_structure": "a guess, made by putting other elements into a known structure and scaling its cell"}, "values": {"magnetic_order": "ferromagnetic", "kind_of_order_is_decided_in_this_method": true, "net_moment_μB_per_formula_unit": 1.0, "magnetisation_T": 0.039, "site_moments_μB": {"Ti": [0.43, -0.11], "Ir1": 0.06}, "spin_polarisation_at_fermi_level_percent": 76, "with_spin_orbit": {"sizes_of_spin_moments_μB": {"Ti": {"from": 0.08, "to": 0.54}}, "net_spin_moment_μB_per_formula_unit": 0.97}, "without_it_on_the_same_k_points": {"sizes_of_spin_moments_μB": {"Ti": {"from": 0.11, "to": 0.44}}, "net_spin_moment_μB_per_formula_unit": 1.01}, "list_of_orders": [{"order": "parallel spins with other moments on Ti", "energy_meV_per_magnetic_atom": -1.2}, {"order": "parallel spins", "energy_meV_per_magnetic_atom": 0}, {"order": "spins opposed in 1/3 of the Ti–Ti pairs at 4.21 Å", "energy_meV_per_magnetic_atom": 1.4}, {"order": "spins opposed in 2/3 of the Ti–Ti pairs at 4.21 Å", "energy_meV_per_magnetic_atom": 2.8}, {"order": "spins opposed in all of the Ti–Ti pairs at 4.21 Å", "energy_meV_per_magnetic_atom": 3.9}]}, "ground_state": {"method": "r²SCAN", "program": "dft", "energy_above_hull_meV_per_atom": 288}, "notes_on_the_results": {"notes": ["By their coarse meshes of k-points, the list's energies can be several meV off.", "DFT often gives a metal weak moments that the real one lacks, so this one's may not be real.", "This is the lowest state found from six collinear starts. The list's distances and energies, per magnetic atom, are from rougher runs with fewer k-points, on the structure relaxed from parallel spins. With the two compared states relaxed and with the full k-points, the best other state lies 6.3 meV per magnetic atom higher. The list leaves out the state without moments, which lies at +6.7. The atoms that count as magnetic here are 3/4 of the Ti.", "In its magnetic order, a distortion strains the crystal by up to 0.7% and shifts atoms by up to 0.02 Å, which is averaged out in the structure that is given."]}}